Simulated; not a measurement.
{"subject": "a clean grain boundary", "material": "TiB2 (AlB2 type)", "boundary": "(11-23)[1-100] symmetric tilt boundary", "method": "Plane-wave PAW DFT in our DFT code, at 0 K, without vibrations or spin–orbit coupling. The cell is a periodic bicrystal of 84 atoms, with two equivalent boundaries about 13 Å apart. r²SCAN relaxed its atoms (to 0.01 eV/Å, from a shaken start in place of the program's test for saddles) and its third vector, with the other two held at r²SCAN's bulk lattice. The boundary's energy is the bicrystal's excess over the perfect crystal, on the same k-points in the plane. The work of separation is the energy to part one boundary into two faces in the same repeat, so it has no plastic work and no larger reconstruction. The faces are as the cut leaves them, and may keep part of the boundary. r²SCAN relaxed the faces on a coarser mesh, and their energy is on the bicrystal's. The values in PBEsol and RPBE are single points on r²SCAN's structures, scaled evenly to each method's own bulk volume. The bicrystal's mesh has 112 k-points, a Gaussian smearing of 0.15 eV is extrapolated to none, and the smooth cutoff's middle is 450 eV in r²SCAN, 450 eV in PBEsol and 450 eV in RPBE. The search for lower electronic states was on for these energies.", "search": "Potentials only proposed the structures. 355 trials, many with annealing, varied the grains' slide and the boundary's number of atoms, in repeats of up to 2 coincidence cells, at the crystal's own composition. Most ran on the learned potential NEP89, and the learned potential PET-MAD ranked the best. The first two searches, which were independent, ended on the same energy. r²SCAN relaxed 3 candidates, and this is the lowest that ended soundly, or the simplest within 0.003 J/m² plus 0.7% of it. The cut is the weakest that the potential found among 83 flat and wavy ones.", "lab_check": "Our energies of conducting compounds' boundaries have no lab check, as we found no usable measurement.", "our_tests": "These are of samples from all our crystals. Of 62 boundaries searched again, about three times as long and from other seeds, 4 fell by 3 to 5% in energy and no other by over 1%. In 30, grains 1.7 times as thick changed the energy by 1.3% on average (at most 6.5%), and the excess volume by 0.03 Å (10% of its mean). Relaxing 13 again, with no symmetry and the program's own tolerances and test for saddles, left 12 within 0.5%, while one grain of the other transformed. On six, VASP's r²SCAN was within 3% of our DFT code's in the work of separation, and in the energy within 4%, or 0.003 J/m² for a twin of 0.02.", "doubts": ["Its work of separation is an upper bound, as a larger repeat or a further search may find a weaker cut."], "geometry": {"relation": "The upper grain is the lower one turned by 180° about the boundary's normal.", "disorientation_deg": 71, "lower_grain's_directions": {"x": "[1-100]", "y": "[11-2-2]"}, "r²SCAN_lattice_constants_A": [3.025, 3.025, 3.222], "in_series": ["symmetric tilt about [1-100], at 71° (the tilt angle, which is 0° on (0001))", "twins by 180° about the boundary's normal"]}, "boundary_energy_J_m2": {"r²SCAN": 3.234, "PBEsol": 3.278, "RPBE": 2.985}, "work_of_separation_J_m2": {"r²SCAN": 4.36, "PBEsol": 4.82, "RPBE": 3.8}, "agreement": "The methods agree on the sign of the boundary's energy, and span 9% of r²SCAN's value. The methods agree on the sign of the work of separation, and span 23% of r²SCAN's value.", "r²SCAN_plain_faces": {"about": "r²SCAN relaxed the perfect crystal's slab, 14 Å thick or more and in its smallest repeat, at the flat cut on this plane that the potential found weakest. Where the grains' planes differ, it's the mean of their two slabs. The work to those faces is the work of that cleaving less the boundary's energy.", "work_of_cleaving_the_perfect_crystal_J_m2": 7.59, "work_of_separation_to_those_faces_J_m2": 4.35}, "r²SCAN_form": {"about": "A bond joins unlike atoms within 2.97 Å, so any between like atoms go uncounted. An atom is disturbed if its nearest shells, of twelve or more atoms, lie, as a root mean square, over a tenth of the shortest bond from their places in either grain. A hole's radius is the distance from its middle to the nearest nucleus. Counts are for one boundary.", "excess_volume_A3_per_A2": 0.28, "repeat_in_coincidence_cells": 1, "repeat's_area_A2": 29.2, "the_boundary's_plane_is": "no mirror or glide plane", "disturbed_atoms_per_nm2": 48.0, "net_bonds_missing_per_nm2": 27.4, "bonds_cut_in_separation_per_nm2": 34.3, "shortest_distances_A": {"bicrystal": {"B–B": 1.71, "B–Ti": 2.16, "Ti–Ti": 2.87}, "bulk": {"B–B": 1.75, "B–Ti": 2.38, "Ti–Ti": 3.02}}, "roomiest_hole's_radius_A": {"bicrystal": 1.87, "bulk": 1.63}}, "r²SCAN_sites": {"about": "The 10 most disturbed of the boundary's unlike sites, and then the bulk's.", "columns": ["element", "height_over_the_boundary_A", "in_each_repeat", "bonds", "shortest_bond_A", "mean_bond_A", "voronoi_volume_A3", "bader_charge_e"], "rows": [["Ti", -0.13, 1, 10, 2.16, 2.21, 9.6, 1.31], ["B", -0.14, 2, 6, 2.31, 2.44, 8.7, -0.87], ["Ti", -0.49, 1, 10, 2.39, 2.5, 13.1, 1.52], ["Ti", 1.35, 1, 10, 2.35, 2.39, 11.6, 1.42], ["Ti", -1.6, 1, 10, 2.35, 2.38, 11.3, 1.4], ["B", 0.85, 2, 5, 2.2, 2.41, 7.5, -0.57], ["B", -1.12, 2, 5, 2.21, 2.35, 7.2, -0.65], ["B", 1.81, 2, 5, 2.16, 2.32, 8.0, -0.78], ["B", 2.65, 2, 5, 2.36, 2.37, 8.2, -0.64], ["B", -2.06, 2, 6, 2.16, 2.34, 7.5, -0.86], ["Ti", "bulk", null, 12, 2.38, 2.38, 10.3, 1.54], ["B", "bulk", null, 6, 2.38, 2.38, 7.6, -0.77]]}, "r²SCAN_other_forms": [{"repeat_in_coincidence_cells": 2, "boundary_energy_J_m2": 3.804, "excess_volume_A3_per_A2": 0.42}, {"repeat_in_coincidence_cells": 1, "boundary_energy_J_m2": 3.944, "excess_volume_A3_per_A2": 0.39}], "r²SCAN_structure": {"about": "The relaxed bicrystal, in Cartesian Å. One boundary lies at z = 12.54, and the other at about 0.", "cell": [[5.239, 0.0, 0.0], [-2.62, 5.565, 0.0], [0.0, 0.0, 25.078]], "atoms": ["B 0.87 3.74 0.85", "B -0.87 3.74 0.85", "Ti 0.00 1.54 1.35", "B 1.72 4.97 1.81", "B -1.72 4.97 1.81", "Ti 2.62 2.79 2.16", "B 3.48 0.63 2.65", "B 1.75 0.63 2.65", "Ti 0.00 4.02 3.09", "B 0.87 1.87 3.51", "B -0.87 1.87 3.51", "Ti 2.62 5.27 3.96", "B 3.49 3.10 4.40", "B 1.75 3.10 4.40", "Ti 2.62 0.93 4.83", "B 0.87 4.33 5.27", "B -0.87 4.33 5.27", "Ti 0.00 2.17 5.72", "B 0.88 0.00 6.15", "B 4.36 0.00 6.15", "Ti 2.62 3.40 6.58", "B 1.75 1.23 7.03", "B 3.49 1.23 7.03", "Ti 0.00 4.63 7.48", "B -0.87 2.47 7.90", "B 0.87 2.47 7.90", "Ti 0.00 0.29 8.33", "B 1.74 3.70 8.79", "B 3.49 3.70 8.79", "Ti 2.62 1.54 9.22", "B -0.86 4.93 9.66", "B 0.86 4.93 9.66", "Ti 0.00 2.77 10.12", "B 0.89 0.60 10.48", "B 4.35 0.60 10.48", "Ti 2.62 4.03 10.94", "B 1.74 1.86 11.42", "B 3.50 1.86 11.42", "Ti 0.00 5.29 12.05", "B 0.89 3.06 12.40", "B -0.89 3.06 12.40", "Ti 0.00 0.93 12.41", "B 1.75 1.83 13.39", "B 3.49 1.83 13.39", "Ti 2.62 4.03 13.89", "B 0.90 0.59 14.35", "B 4.34 0.59 14.35", "Ti 0.00 2.78 14.70", "B -0.87 4.93 15.19", "B 0.87 4.93 15.19", "Ti 2.62 1.55 15.63", "B 1.75 3.70 16.05", "B 3.49 3.70 16.05", "Ti 0.00 0.29 16.50", "B -0.87 2.47 16.93", "B 0.87 2.47 16.93", "Ti 0.00 4.63 17.37", "B 1.75 1.23 17.81", "B 3.49 1.23 17.81", "Ti 2.62 3.39 18.25", "B 1.74 5.56 18.69", "B -1.74 5.56 18.69", "Ti 0.00 2.17 19.12", "B 0.87 4.33 19.57", "B -0.87 4.33 19.57", "Ti 2.62 0.93 20.01", "B 3.49 3.09 20.44", "B 1.75 3.09 20.44", "Ti 2.62 5.27 20.87", "B 0.87 1.87 21.32", "B -0.87 1.87 21.32", "Ti 0.00 4.02 21.76", "B 3.48 0.64 22.20", "B 1.76 0.64 22.20", "Ti 2.62 2.79 22.66", "B 1.73 4.97 23.02", "B -1.73 4.97 23.02", "Ti 0.00 1.54 23.48", "B 0.88 3.71 23.96", "B -0.88 3.71 23.96", "Ti 2.62 0.28 24.59", "B 1.73 2.50 24.94", "B 3.51 2.50 24.94", "Ti 2.62 4.63 24.95"]}, "run_times": ["search for the boundary's low forms, on the learned potential NEP89 (in LAMMPS) and the learned potential PET-MAD, 2 runs: 343 to 358 s each on 16 vCPUs (AMD EPYC, Intel Xeon).", "r²SCAN relaxation of the bulk, in our DFT code (3 atoms): 21 s on 16 vCPUs (AMD EPYC).", "r²SCAN relaxation of one form of the boundary, with single points of it and of the perfect crystal, in our DFT code, 2 runs (84 atoms): 119 to 253 s each on 16 vCPUs (AMD EPYC).", "r²SCAN relaxation of one form of the boundary, with single points of it and of the perfect crystal, in our DFT code (162 atoms): 363 s on 32 vCPUs (Intel Xeon).", "r²SCAN single points of the bicrystal and the perfect crystal, in our DFT code, 2 runs (84 atoms): 708 to 714 s each on 16 vCPUs (Intel Xeon).", "search for the weakest cut, on the learned potential PET-MAD (84 atoms): 68 s on 16 vCPUs (AMD EPYC).", "r²SCAN relaxation and single point of the cleaved cell, in our DFT code, 2 runs (48 to 84 atoms): 326 to 787 s each on 16 vCPUs (Intel Xeon).", "PBEsol relaxation of the bulk, in our DFT code (3 atoms): 17 s on 16 vCPUs (AMD EPYC).", "PBEsol single points of the bicrystal and the perfect crystal, in our DFT code (84 atoms): 175 s on 16 vCPUs (AMD EPYC).", "PBEsol single point of the cleaved cell, in our DFT code (84 atoms): 450 s on 16 vCPUs (Intel Xeon).", "RPBE relaxation of the bulk, in our DFT code (3 atoms): 17 s on 16 vCPUs (AMD EPYC).", "RPBE single points of the bicrystal and the perfect crystal, in our DFT code (84 atoms): 177 s on 16 vCPUs (AMD EPYC).", "RPBE single point of the cleaved cell, in our DFT code (84 atoms): 412 s on 16 vCPUs (Intel Xeon).", "r²SCAN single points of the bicrystal and the perfect crystal, in our DFT code (162 atoms): 36 s on one H100.", "search for the perfect crystal's weakest flat cut, on the learned potential PET-MAD (48 atoms): 19 s on 8 vCPUs (AMD EPYC)."]}